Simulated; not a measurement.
{"formula": "Ra2Te3", "space_group": "P-1", "property": "effective masses", "method": {"name": "r²SCAN+rVV10 without spin–orbit coupling or phonons, as the bare bands' conductivity masses, averaged over each edge's carriers at 300 K", "program": "The DFT code and BoltzTraP2 26.3.1", "known_error": "In our tests against HSE06 with spin–orbit coupling, r²SCAN's mean masses were 8% off for the electrons of 12 semiconductors and 13% off for the holes of nine, which were mostly too light."}, "notes": ["A carrier's mass is the harmonic mean over directions.", "The distance to the next band is the least at one k-point, among the states within 0.1 eV of the edge.", "Spin–orbit coupling on its heavy atoms can change the masses markedly.", "Coordinates of k are in the reciprocal axes of the conventional cell.", "The remaining notes are on the crystal's structure and ground state.", "The crystal's structure is within 0.1 Å of space group C2/m.", "Nearly all the compounds of Ra from which the hull is built are copies of like elements' compounds, so a missing competing phase is likelier than usual.", "Without spin–orbit coupling, a narrow gap in r²SCAN+rVV10 of a compound of Sb, Te, Hg or Tl can be too wide as well as too narrow."], "values": {"electron_mass_mₑ": 0.28, "electron_masses_by_direction_mₑ": {"at 3° from [11−1]": 0.1, "at 16° from [111]": 1.1, "along [1−10]": 6.6}, "electron_density_of_states_mass_mₑ": 1.2, "effective_density_of_conduction_states_at_300_K_per_cm3": 3.5e+19, "conduction_bottom_at": "near k = (0.18, 0.12, −0.17)", "distance_to_the_next_conduction_band_eV": 1.07, "hole_mass_mₑ": 0.72, "hole_masses_by_direction_mₑ": {"at 24° from the normal to the bc plane": 0.6, "at 6° from b": 0.69, "at 18° from the normal to the ab plane": 0.94}, "hole_density_of_states_mass_mₑ": 1.5, "effective_density_of_valence_states_at_300_K_per_cm3": 4.4e+19, "valence_top_at": "zone-boundary point k = (0.5, 0, 0)", "distance_to_the_next_valence_band_eV": 0.4}, "structure": {"cell": {"a": 5.666, "b": 5.701, "c": 7.312, "alpha": 81.29, "beta": 80.99, "gamma": 73.08}, "sites": [["Ra", "2i", 0.3169, 0.3142, 0.2289], ["Te", "1a", 0, 0, 0], ["Te", "2i", 0.2987, 0.2991, 0.7204]], "relaxed_in": "r²SCAN+rVV10", "starting_structure": "a guess, made by putting other elements into another crystal's structure, with its cell estimated from like compounds, by learned potentials and a fit to DFT's volumes"}, "ground_state": {"method": "r²SCAN+rVV10", "program": "dft", "energy_above_hull_meV_per_atom": 65, "magnetic_order": "none"}, "run_times": {"this_property": ["r²SCAN+rVV10 single point with band energies, 5 runs (5 atoms, 48 k-points): from 15 s (bands at 136 k-points) to 29 s (bands at 274 k-points) on 16 vCPUs (Intel Xeon), summing to 1.9 min.", "r²SCAN+rVV10 single point with band energies (5 atoms, 48 k-points, bands at 1 k-point): 25 s on 4 vCPUs (Intel Xeon).", "BoltzTraP2, band interpolation and Boltzmann transport (5 atoms, 3 bands, 634 irreducible k-points): 11 s on 4 vCPUs (Intel Xeon).", "Together these used 32 vCPU-minutes."]}}